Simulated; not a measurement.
{"series": "N₂ molecules in amorphous Ga₂O₃", "what_changes": "the site", "about": "These values are gathered from the members' own records, and the series may have further members that aren't given here. A pair of members is compared in the methods that have both. The methods disagree on it if two put it in opposite orders, each by more than any stated margin, and it's otherwise too close to tell if one is within that margin. Signs are counted likewise. A percentage is null where the mean size is within the margin. Agreement between methods doesn't show that they're right.", "quantities": [{"quantity": "the barrier of the lowest hop found at charge 0 (N₂ moves to another place), in eV", "methods_and_checks": ["Plane-wave PAW DFT in our DFT code, in periodic amorphous cells of about 72 metal atoms that a learned potential quenched and r²SCAN relaxed. r²SCAN found the structures, and the hybrids are single points there. DD-PBE0 has 1/ε∞ of exact exchange, and HISS is a double range-separated hybrid. Each site is an O that was chosen beside its cell's widest void. \"HSE06, relaxed\" is no single point, but has each structure converged again in HSE06. At each charge DFT relaxed starting structures about the site. Where a first round of those gave a form of the wanted sort, with an even number of electrons, a learned potential proposed more. The lowest form of that sort was taken, which needn't be the lowest in the cell. Where hops were searched, it then settled, step by step, into any lower minimum that it reaches with its charge kept, either over less than 0.2 eV or, if that minimum is no hop away, by a way no higher than its lowest hop. The film wasn't annealed about it. Only whole, neutral N₂ was searched. The first starts lay within about 3.5 Å of the chosen O, and were followed wherever they relaxed to. No dispersion correction was added, which would lower a molecule's energy in the film. Its turning and rattling are treated as harmonic vibrations, which is crude in a wide void. A hop moves the defect by over 1.5 Å, or changes which anions are bonded to each other. It keeps its charge all the way, and in r²SCAN has a barrier back of at least 0.15 eV. Ways on which the charge leaves for a band weren't aimed at, and don't count. A hop may only cross the void that it's in, and leaving that can take several times as much, so the lowest doesn't show how mobile it is. It starts beside its cell's widest void, so the barriers to leaving that are probably higher than those between narrower places. A hop's barrier is r²SCAN's highest saddle over the start, with no zero-point energy or correction for images. Where it has several, those within 0.1 eV of that one were tested too, and some lower ones, as where its prefactor is large. Its rate adds the waiting time over any of them that lengthens the wait by a quarter or more in some method. An untested one may still be the slowest. A rate is along that one way, and counts no time in any minimum but the start. A hop's end may fall further. A single hop may be undone, so these aren't the activation energies of diffusion. A hop is a site's lowest of its sort in r²SCAN, even where the defect would sooner ionise. A site has no value where none of that sort was converged, and may have none where its search suggests a lower one, so those that have one needn't be typical. Nor has it one in a method in which the hop is shallow, with a filled level at its start or a counted saddle over the conduction edge or within 0.3 eV of it. Of a site's hops that end with the same sort of bonds among anions, only the lowest counts, and none does where a lower way was left unjoined. At 14 sites of seven such defects in two compositions, r²SCAN's search was repeated with about twice the starts and paths. Two, of F and Cl in an O's place, found lower starts and hadn't ended. Of the others' 14 lowest barriers, eight stayed within 0.05 eV, and six fell, by 3 to 23%, so a lower hop is often missed. Converged again in cells four times as large, in r²SCAN at the lower cutoff, 13 barriers moved by 0.06 eV (root mean square; 4% of their mean), and one of them by about 20%. Another, which moves 26 atoms, didn't converge there. At the same structures, 94 r²SCAN barriers, none of them O₂'s, differed in VASP by 0.05 eV (root mean square; 4% of their mean), and the oxide ion's by 9%. Against the RPA at the same structures, 131 barriers of F, Cl, N₂ and the oxide ion differed by 8% in r²SCAN, 4% in HSE06, 5% in DD-PBE0 and 14% in HISS (root mean squares, over their mean of 1.3 eV). These defects' prefactors weren't tested, and nor was the harmonic approximation. We know of no measured barrier or rate that is surely this defect's, so these values are unchecked."], "members": [{"member": "cell 1, site 133", "r²SCAN": 3.44, "HSE06": 3.59, "DD-PBE0": 3.52, "HISS": 3.54, "HSE06, relaxed": 3.59}, {"member": "cell 2, site 154", "r²SCAN": 3.85, "HSE06": 3.95, "DD-PBE0": 3.97, "HISS": 4.09, "HSE06, relaxed": 3.94}, {"member": "cell 3, site 82", "r²SCAN": 2.01, "HSE06": 2.09, "DD-PBE0": 2.17, "HISS": 2.39, "HSE06, relaxed": 2.08}, {"member": "cell 4, site 153", "r²SCAN": 2.27, "HSE06": 2.28, "DD-PBE0": 2.25, "HISS": 2.26, "HSE06, relaxed": 2.28}, {"member": "cell 5, site 94", "r²SCAN": 2.69, "HSE06": 2.84, "DD-PBE0": 2.88, "HISS": 3.0, "HSE06, relaxed": 2.85}, {"member": "cell 6, site 110", "r²SCAN": 3.51, "HSE06": 3.49, "DD-PBE0": 3.45, "HISS": 3.45, "HSE06, relaxed": 3.5}, {"member": "cell 7, site 178", "r²SCAN": 2.38, "HSE06": 2.45, "DD-PBE0": 2.49, "HISS": 2.61}, {"member": "cell 8, site 104", "r²SCAN": 2.24, "HSE06": 2.18, "DD-PBE0": 2.16, "HISS": 2.14, "HSE06, relaxed": 2.18}], "agreement": {"margin": 0.05, "all methods": {"on_each_member's_sign": {"agree": 8, "disagree": 0}, "on_each_pair's_order": {"agree": 24, "disagree": 3, "too_close_to_tell": 1}}, "HSE06 against r²SCAN": {"on_each_member's_sign": {"agree": 8, "disagree": 0}, "on_each_pair's_order": {"agree": 26, "disagree": 1, "too_close_to_tell": 1}, "mean_difference": 0.06, "mean_absolute_difference_as_percent_of_the_mean_size": 2.9, "mean_absolute_difference_in_changes_between_members_as_percent_of_their_mean_size": 11.3}, "DD-PBE0 against r²SCAN": {"on_each_member's_sign": {"agree": 8, "disagree": 0}, "on_each_pair's_order": {"agree": 25, "disagree": 1, "too_close_to_tell": 2}, "mean_difference": 0.0625, "mean_absolute_difference_as_percent_of_the_mean_size": 3.7, "mean_absolute_difference_in_changes_between_members_as_percent_of_their_mean_size": 14.9}, "HISS against r²SCAN": {"on_each_member's_sign": {"agree": 8, "disagree": 0}, "on_each_pair's_order": {"agree": 24, "disagree": 3, "too_close_to_tell": 1}, "mean_difference": 0.136, "mean_absolute_difference_as_percent_of_the_mean_size": 6.4, "mean_absolute_difference_in_changes_between_members_as_percent_of_their_mean_size": 26.4}, "HSE06, relaxed against r²SCAN": {"on_each_member's_sign": {"agree": 7, "disagree": 0}, "on_each_pair's_order": {"agree": 19, "disagree": 1, "too_close_to_tell": 1}, "mean_difference": 0.0586, "mean_absolute_difference_as_percent_of_the_mean_size": 2.7, "mean_absolute_difference_in_changes_between_members_as_percent_of_their_mean_size": 11.5}}}, {"quantity": "the formation energy at charge 0, in eV", "methods_and_checks": ["Plane-wave PAW DFT in our DFT code, in periodic amorphous cells of about 72 metal atoms that a learned potential quenched and r²SCAN relaxed. r²SCAN found the structures, and the hybrids are single points there. DD-PBE0 has 1/ε∞ of exact exchange, and HISS is a double range-separated hybrid. Each site is an O that was chosen beside its cell's widest void. \"HSE06, relaxed\" is no single point, but has each structure converged again in HSE06. At each charge DFT relaxed starting structures about the site. Where a first round of those gave a form of the wanted sort, with an even number of electrons, a learned potential proposed more. The lowest form of that sort was taken, which needn't be the lowest in the cell. Where hops were searched, it then settled, step by step, into any lower minimum that it reaches with its charge kept, either over less than 0.2 eV or, if that minimum is no hop away, by a way no higher than its lowest hop. The film wasn't annealed about it. Only whole, neutral N₂ was searched. The first starts lay within about 3.5 Å of the chosen O, and were followed wherever they relaxed to. No dispersion correction was added, which would lower a molecule's energy in the film. Its turning and rattling are treated as harmonic vibrations, which is crude in a wide void. A formation energy counts from the free molecule at rest. A site that has no such form, as one that traps nothing, has no value. At 30 sites of ten such defects in three compositions, r²SCAN's search was repeated with up to twice the starts and other random shakes. Of their 55 forms, 51 kept their energy within 0.05 eV. The other four differed by 0.3 to 0.5 eV (20 to 35% of r²SCAN's mean gap), two each way, so a search can miss a lower form. In cells four times as large, relaxed again in r²SCAN at the lower cutoff and with no new search, 55 formation energies moved by 0.13 eV, and 39 levels by 0.12 (root mean squares; both about 9% of that gap). Those of charged added O, of two holes and of two trapped electrons moved by up to 0.5. At the same structures, 16 r²SCAN levels differed in VASP by 0.04 eV, and 47 formation energies by 0.08 (root mean squares; 3 and 6% of that gap). No energy or level of this defect in an amorphous film was compared with a measurement, so those and their trends with composition are unchecked."], "members": [{"member": "cell 1, site 133", "r²SCAN": -0.01, "HSE06": 0.21, "DD-PBE0": 0.19, "HISS": 0.15, "HSE06, relaxed": 0.2}, {"member": "cell 2, site 154", "r²SCAN": 0.46, "HSE06": 0.78, "DD-PBE0": 0.73, "HISS": 0.67, "HSE06, relaxed": 0.79}, {"member": "cell 3, site 82", "r²SCAN": 1.72, "HSE06": 2.06, "DD-PBE0": 1.98, "HISS": 1.84, "HSE06, relaxed": 2.05}, {"member": "cell 4, site 153", "r²SCAN": 1.17, "HSE06": 1.52, "DD-PBE0": 1.46, "HISS": 1.38, "HSE06, relaxed": 1.51}, {"member": "cell 5, site 94", "r²SCAN": 0.44, "HSE06": 0.72, "DD-PBE0": 0.67, "HISS": 0.58, "HSE06, relaxed": 0.72}, {"member": "cell 6, site 110", "r²SCAN": 0.48, "HSE06": 0.81, "DD-PBE0": 0.76, "HISS": 0.68, "HSE06, relaxed": 0.83}, {"member": "cell 7, site 178", "r²SCAN": 1.33, "HSE06": 1.7, "DD-PBE0": 1.64, "HISS": 1.57, "HSE06, relaxed": 1.69}, {"member": "cell 8, site 104", "r²SCAN": 0.84, "HSE06": 1.22, "DD-PBE0": 1.19, "HISS": 1.15, "HSE06, relaxed": 1.22}], "agreement": {"margin": 0.05, "all methods": {"on_each_member's_sign": {"agree": 7, "disagree": 0, "too_close_to_tell": 1}, "on_each_pair's_order": {"agree": 25, "disagree": 0, "too_close_to_tell": 3}}, "HSE06 against r²SCAN": {"on_each_member's_sign": {"agree": 7, "disagree": 0, "too_close_to_tell": 1}, "on_each_pair's_order": {"agree": 25, "disagree": 0, "too_close_to_tell": 3}, "mean_difference": 0.324, "mean_absolute_difference_as_percent_of_the_mean_size": 40.2, "mean_absolute_difference_in_changes_between_members_as_percent_of_their_mean_size": 8.8}, "DD-PBE0 against r²SCAN": {"on_each_member's_sign": {"agree": 7, "disagree": 0, "too_close_to_tell": 1}, "on_each_pair's_order": {"agree": 25, "disagree": 0, "too_close_to_tell": 3}, "mean_difference": 0.274, "mean_absolute_difference_as_percent_of_the_mean_size": 34.0, "mean_absolute_difference_in_changes_between_members_as_percent_of_their_mean_size": 8.1}, "HISS against r²SCAN": {"on_each_member's_sign": {"agree": 7, "disagree": 0, "too_close_to_tell": 1}, "on_each_pair's_order": {"agree": 25, "disagree": 0, "too_close_to_tell": 3}, "mean_difference": 0.199, "mean_absolute_difference_as_percent_of_the_mean_size": 24.7, "mean_absolute_difference_in_changes_between_members_as_percent_of_their_mean_size": 10.4}, "HSE06, relaxed against r²SCAN": {"on_each_member's_sign": {"agree": 7, "disagree": 0, "too_close_to_tell": 1}, "on_each_pair's_order": {"agree": 25, "disagree": 0, "too_close_to_tell": 3}, "mean_difference": 0.322, "mean_absolute_difference_as_percent_of_the_mean_size": 40.0, "mean_absolute_difference_in_changes_between_members_as_percent_of_their_mean_size": 8.7}}}]}